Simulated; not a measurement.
{"formula": "Ca4GaSb", "space_group": "Pnma", "property": "effective masses", "method": {"name": "r²SCAN without spin–orbit coupling or phonons, as the bare bands' conductivity masses, averaged over each edge's carriers at 300 K", "program": "The DFT code and BoltzTraP2 26.3.1"}, "notes": ["A carrier's mass is the harmonic mean over directions.", "The distance to the next band is the least at one k-point, among the states within 0.1 eV of the edge.", "Spin–orbit coupling splits a degenerate valence top, and can make the holes' density-of-states mass lighter.", "Values are capped at 50 mₑ. A heavier mass is only rough, and the interpolation's noise can make it far too light.", "Coordinates of k are in the reciprocal axes of the conventional cell."], "caution": "Some of these results are doubtful; see the notes after them.", "structure": {"cell": {"a": 8.102, "b": 4.862, "c": 18.623}, "sites": [["Ca", "4c", 0.0118, 0.25, 0.0647], ["Ca", "4c", 0.035, 0.25, 0.7796], ["Ca", "4c", 0.1324, 0.25, 0.354], ["Ca", "4c", 0.1433, 0.25, 0.5576], ["Ga", "4c", 0.2416, 0.25, 0.9341], ["Sb", "4c", 0.2603, 0.25, 0.192]], "relaxed_in": "r²SCAN", "starting_structure": "a guess, made by putting other elements into another crystal's structure, and relaxing or resizing it with learned potentials"}, "values": {"electron_mass_mₑ": 0.28, "electron_masses_by_direction_mₑ": {"along b": 0.13, "along c": 0.54, "along a": 0.7}, "electron_density_of_states_mass_mₑ": 0.57, "effective_density_of_conduction_states_at_300_K_per_cm3": 1.1e+19, "conduction_bottom_at": "Γ", "distance_to_the_next_conduction_band_eV": 0.0, "hole_mass_mₑ": 0.54, "hole_masses_by_direction_mₑ": {"along b": 0.18, "along a": 22, "along c": "over 50"}, "hole_density_of_states_mass_mₑ": 3.8, "effective_density_of_valence_states_at_300_K_per_cm3": 1.8e+20, "valence_top_at": "zone-boundary point k = (0.5, 0, 0)", "distance_to_the_next_valence_band_eV": 0.0}, "ground_state": {"method": "r²SCAN", "program": "dft", "energy_above_hull_meV_per_atom": 0, "magnetic_order": "none"}, "notes_on_the_results": {"notes": ["Holes, whose edge lies at the zone-boundary point k = (0.5, 0, 0): 0.18 mₑ along b, 22.5 along a and 64 along c, with a harmonic mean of 0.54. Their density-of-states mass, with all bands and valleys, is 3.76 mₑ. Two bands meet at the edge, to within 5 meV.", "HSE06 puts the conduction bottom near k = (0, 0.42, 0), so the electrons' masses may differ from these.", "The gap of these bands, 0.14 eV, is well under HSE06's with spin–orbit coupling, 0.29, so a light band's mass is probably too light.", "The remaining notes are on the crystal's structure and ground state.", "The ground state's band edges weren't searched for again with spin–orbit coupling, so its gap with that may be too wide.", "In r²SCAN, a gap as narrow as this crystal's is often half the real one, or less."], "on_the_method": {"known_error": "These bands' gap is far from HSE06's, which our tests don't cover, and a light band's mass can then be off by a factor of two or more."}}, "run_times": {"this_property": ["r²SCAN single point with band energies, 6 runs (24 atoms, 30 k-points): from 12 s (bands at 24 k-points) to 89 s (bands at 320 k-points) on 16 vCPUs (AMD EPYC), summing to 5.1 min.", "r²SCAN single point with band energies (24 atoms, 30 k-points, bands at 1 k-point): 14 s on 4 vCPUs (AMD EPYC).", "BoltzTraP2, band interpolation and Boltzmann transport (24 atoms, 10 bands, 593 irreducible k-points): 9 s on 4 vCPUs (Intel Xeon).", "Together these used 84 vCPU-minutes."]}}